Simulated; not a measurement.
{"material": "Fm-3m ZrO₂(111) on R-3 CaSnO₃(01-12)", "family": "junctions of semiconductors and insulators", "design": {"substrate": "CaSnO3 R-3", "film": "ZrO2 Fm-3m", "fit": 1}, "method": "One abrupt interface between two stoichiometric slabs in vacuum, at 0 K, with the film strained to the substrate. Indices are on the axes of each space group's standard setting. Each crystal was relaxed beforehand in r²SCAN+rVV10 in VASP. The learned potential PET-MAD ranked its faces and endings, and with D3 chose the arrangement, and but for magnetic metals and some other magnets set the film's thinning and inner displacements and each slab's far face, which DFT holds as they are. r²SCAN+rVV10 in our DFT code (PAW, 480 eV, dipole correction) relaxed up to 6 Å on each side of the interface, and the same atoms of each slab alone, for up to three pairs of endings. The values are those of the pair with the highest work of separation less the cost of its two cuts, which is the potential's less what the bare slabs gain in DFT. Band edges are those of the unstrained bulk crystals in HSE06, plus any spin–orbit shift from r²SCAN in VASP, lined up by the atoms' potentials in each slab's middle, and followed to the interface along any field there.", "check_against_measurements": {"summary": "The valence offsets were compared with published measurements on 103 pairs, whatever face was measured, and the conduction offsets on 40, many of them derived from measured gaps. They were 0.91 and 0.93 eV off (root mean square). Half of the valence offsets were within 0.38 eV, but 19 missed by over 1 eV, and the worst by 3.9 eV. Sorted afterwards, those with a face that is said to be made neutral by a partly filled plane, or with a warning of a field, did no better than predicting no change, and those with a gap of over 6 eV were about 1.2 eV off. The work and the dipole are unchecked. About a fifth of the library was added after this comparison: most of its magnets, ordered alloys and semimetals, every crystal of over 24 atoms, and those with Pr, Nd or a noble gas.", "properties": {"valence offset": {"bar": "missed, with a mean error in a change of 0.92 eV, against a bar of 0.35 and 1.76 for predicting no change", "least_change_taken_as_resolved": "0.95 eV"}, "conduction offset": {"bar": "missed, with a mean error in a change of 0.70 eV, against a bar of 0.35 and 1.42 for predicting no change", "least_change_taken_as_resolved": "0.95 eV"}}}, "known_limit": "Our DFT code often warns that a k-mesh, which is shifted off Γ, lacks the crystal's symmetry. For 107 bulk crystals with that warning, the HSE06 gaps were within 0.1 eV of VASP's. Its effect on the slabs is untested.", "warnings": ["Nothing tests how far the two crystals would react in time, or whether this interface could be grown. Other faces, endings or oxygen contents can give very different values."], "caution": "Some of these results are doubtful; see the notes after them.", "substrate": {"formula": "CaSnO3", "space_group": "R-3", "lattice_lengths_A": [5.504, 5.504, 15.254], "face": "(01-12)", "cells_in_the_ending": 1, "outer_planes_before_relaxing": "O₂, CaSn at 0.5 Å, O₂ at 1.3 Å, CaSnO at 2.2 Å", "on_the_relaxed_bare_face": "each element's outermost atom lies at a depth of 0.0 Å for O, 0.3 Å for Ca and 0.7 Å for Sn", "hse06_gap_eV": 4.8, "r2scan_rvv10_gap_without_spin_orbit_coupling_eV": 3.74, "spin_orbit_coupling_included": true, "bare_ionisation_energy_eV": 7.04, "bare_electron_affinity_eV": 2.23}, "film": {"formula": "ZrO2", "space_group": "Fm-3m", "lattice_lengths_A": [5.081, 5.081, 5.081], "face": "(111)", "cells_in_the_ending": 1, "outer_planes_before_relaxing": "O, Zr at 0.7 Å, O at 1.5 Å, O at 2.9 Å", "on_the_relaxed_bare_face": "each element's outermost atom lies at a depth of 0.0 Å for O and 0.8 Å for Zr", "note": "The lattice lengths are the unstrained crystal's, and the bare levels the strained film's.", "hse06_gap_eV": 5.0, "r2scan_rvv10_gap_without_spin_orbit_coupling_eV": 3.89, "spin_orbit_coupling_included": true, "bare_ionisation_energy_eV": 7.96, "bare_electron_affinity_eV": 2.96}, "fit": "6 cells of ZrO₂(111) on 2 of CaSnO₃(01-12), with [1-21] along [01-1-1], in 66.0 Å² and 226 atoms; the film is strained by +2.1% and −3.6% in the plane and +1.1% along its normal", "values": {"valence_offset_eV": -0.18, "conduction_offset_eV": 0.02, "work_of_separation_J_per_m2": 1.49, "shortest_distance_across_A": 2.0, "interface_dipole_eV": 0.74, "alignment": "between types I and II, as the two conduction edges are nearly level"}, "standard_errors": {}, "definitions": {"valence_offset_eV": "The film's valence edge less the substrate's.", "conduction_offset_eV": "The film's conduction edge less the substrate's.", "work_of_separation_J_per_m2": "The energy to part the interface into two relaxed slabs, with the film still strained.", "shortest_distance_across_A": "The shortest distance between an atom of the substrate and one of the film.", "interface_dipole_eV": "How far joining raises the film's levels against the substrate's, from where a common vacuum level puts them."}, "search": ["the learned potential PET-MAD, with D3's dispersion, relaxed 32 placings, and has a work of separation of 1.51 J/m² for this one", "CaSnO₃ ends, before relaxing and in one cell of its face, in O₂, CaSn at 0.5 Å, O₂ at 1.3 Å, CaSnO at 2.2 Å", "ZrO₂ ends, before relaxing and in one cell of its face, in O, Zr at 0.7 Å, O at 1.5 Å, O at 2.9 Å"], "other_endings": [], "bonding": "shortest distance across 2.00 Å (O–Sn, the film's atom first); contacts within 1.17 times their covalent radii and 0.7 Å of both atoms' shortest: O–Sn 3.0 per nm² at 2.00–2.26 Å, Zr–O 3.0 per nm² at 2.01–2.03 Å, O–Ca 4.5 per nm² at 2.23–2.50 Å", "structure": {"cell_A": [[0.0, 5.996, 0.0], [-11.007, 0.0, 0.0], [0.0, 0.0, 53.76]], "symbols": "O O Ca Sn O O Sn Ca O O O O Ca Sn O O Sn Ca O O O O Ca Sn O O Sn Ca O O O O Ca Sn O O Sn Ca O O O O Ca Sn O O Sn Ca O O O O Ca Sn O O Sn Ca O O O O Ca Sn O O Sn Ca O O O O Ca Sn O O Sn Ca O O O O Ca Sn O O Sn Ca O O O O Ca Sn O O Sn Ca O O O Zr O O Zr O O Zr O O Zr O O Zr O O Zr O O Zr O O Zr O O Zr O O Zr O O Zr O O Zr O O Zr O O Zr O O Zr O O Zr O O Zr O O Zr O O Zr O O Zr O O Zr O O Zr O O Zr O O Zr O O Zr O O Zr O O Zr O O Zr O O Zr O O Zr O O Zr O O Zr O O Zr O O Zr O O Zr O O Zr O O Zr O O Zr O O Zr O O Zr O O Zr O O Zr O", "substrate_atoms": 100, "positions_from_the_learned_potential_A": [[-4.89, 4.53, 6.81], [-3.82, 1.42, 7.09], [-2.9, 3.56, 7.1], [-10.96, 0.31, 7.47], [-1.16, 1.91, 7.89], [-1.7, 5.29, 8.15], [-2.78, 0.9, 8.85], [-5.54, 3.63, 8.96], [-4.55, 5.94, 9.28], [-3.4, 2.86, 9.4], [-2.07, 0.98, 10.78], [-0.96, 3.86, 11.07], [-5.52, 0.1, 11.27], [-2.75, 2.9, 11.35], [-3.88, 4.47, 12.04], [-4.38, 1.83, 12.22], [-5.5, 3.41, 12.9], [-2.75, 0.2, 13.04], [-1.79, 2.45, 13.2], [-0.67, 5.35, 13.46], [-4.84, 3.48, 14.85], [-3.71, 0.39, 15.11], [-2.75, 2.63, 15.26], [-0.0, 5.42, 15.4], [-1.12, 1.0, 16.08], [-1.63, 4.36, 16.26], [-2.75, 5.94, 16.95], [-5.5, 2.73, 17.08], [-4.54, 4.97, 17.24], [-3.42, 1.88, 17.5], [-2.09, 0.01, 18.89], [-0.96, 2.91, 19.15], [-5.5, 5.16, 19.31], [-2.75, 1.95, 19.44], [-3.88, 3.52, 20.13], [-4.38, 0.89, 20.3], [-5.5, 2.46, 20.98], [-2.75, 5.25, 21.11], [-1.79, 1.49, 21.27], [-0.67, 4.41, 21.57], [-4.75, 2.55, 22.86], [-3.7, 5.5, 23.14], [-2.67, 1.7, 23.37], [-0.01, 4.48, 23.54], [-1.13, 0.08, 24.3], [-1.63, 3.43, 24.4], [-2.83, 4.99, 24.98], [-5.51, 1.82, 24.97], [-4.59, 3.99, 25.23], [-3.58, 0.89, 25.66], [-10.39, 4.53, 6.81], [-9.32, 1.42, 7.09], [-8.4, 3.56, 7.1], [-5.46, 0.31, 7.47], [-6.67, 1.91, 7.89], [-7.2, 5.29, 8.15], [-8.28, 0.9, 8.85], [-0.04, 3.63, 8.96], [-10.05, 5.94, 9.28], [-8.9, 2.86, 9.4], [-7.58, 0.98, 10.78], [-6.46, 3.86, 11.07], [-0.02, 0.1, 11.27], [-8.26, 2.9, 11.35], [-9.38, 4.47, 12.04], [-9.88, 1.83, 12.22], [-11.01, 3.41, 12.9], [-8.26, 0.2, 13.04], [-7.29, 2.45, 13.2], [-6.17, 5.35, 13.46], [-10.34, 3.48, 14.85], [-9.22, 0.39, 15.11], [-8.26, 2.63, 15.26], [-5.5, 5.42, 15.4], [-6.63, 1.0, 16.08], [-7.13, 4.36, 16.26], [-8.26, 5.94, 16.95], [-11.01, 2.73, 17.08], [-10.05, 4.97, 17.24], [-8.92, 1.88, 17.5], [-7.59, 0.01, 18.89], [-6.47, 2.91, 19.15], [-11.01, 5.16, 19.31], [-8.26, 1.95, 19.44], [-9.38, 3.52, 20.13], [-9.88, 0.89, 20.3], [-0.0, 2.47, 21.01], [-8.26, 5.24, 21.13], [-7.3, 1.5, 21.28], [-6.16, 4.41, 21.5], [-10.4, 2.5, 22.95], [-9.24, 5.44, 23.18], [-8.34, 1.64, 23.34], [-5.48, 4.47, 23.43], [-6.64, 0.01, 24.11], [-7.14, 3.36, 24.2], [-8.21, 4.89, 24.97], [-10.97, 1.9, 25.42], [-9.94, 3.93, 25.26], [-8.68, 0.79, 25.64], [-1.95, 5.61, 46.95], [-1.96, 3.69, 46.12], [-3.79, 4.62, 45.37], [-1.96, 3.72, 43.96], [-3.79, 4.7, 43.2], [-1.96, 5.7, 42.45], [-3.79, 4.78, 40.99], [-1.96, 5.77, 40.24], [-1.96, 3.75, 39.49], [-1.96, 5.78, 38.02], [-1.96, 3.77, 37.27], [-3.79, 4.75, 36.52], [-1.96, 3.78, 35.06], [-3.79, 4.77, 34.31], [-1.96, 5.75, 33.56], [-3.79, 4.82, 32.15], [-2.03, 5.79, 31.28], [-2.31, 3.84, 30.37], [-2.02, 0.09, 29.16], [-1.84, 3.74, 28.34], [-2.56, 4.95, 26.96], [-5.62, 5.61, 46.95], [-5.63, 3.69, 46.12], [-7.46, 4.62, 45.37], [-5.62, 3.72, 43.96], [-7.46, 4.7, 43.2], [-5.62, 5.7, 42.45], [-7.46, 4.78, 40.99], [-5.63, 5.77, 40.24], [-5.63, 3.75, 39.49], [-5.63, 5.78, 38.02], [-5.63, 3.77, 37.27], [-7.46, 4.75, 36.52], [-5.63, 3.78, 35.06], [-7.46, 4.77, 34.31], [-5.63, 5.75, 33.56], [-7.4, 4.77, 32.1], [-5.57, 5.84, 31.43], [-5.54, 3.89, 30.37], [-5.1, 5.61, 28.15], [-5.74, 3.71, 28.2], [-7.71, 4.78, 27.14], [-3.79, 2.61, 46.95], [-3.79, 0.69, 46.12], [-5.62, 1.62, 45.37], [-3.79, 0.72, 43.96], [-5.63, 1.7, 43.2], [-3.79, 2.7, 42.45], [-5.63, 1.79, 40.99], [-3.79, 2.77, 40.24], [-3.79, 0.75, 39.49], [-3.79, 2.79, 38.02], [-3.79, 0.77, 37.27], [-5.63, 1.75, 36.52], [-3.79, 0.79, 35.06], [-5.63, 1.77, 34.31], [-3.79, 2.75, 33.56], [-5.64, 1.95, 32.13], [-3.8, 2.78, 31.41], [-3.95, 0.86, 30.63], [-3.87, 2.78, 28.33], [-3.5, 0.77, 27.68], [-6.23, 2.01, 27.06], [-9.29, 5.61, 46.95], [-9.3, 3.69, 46.12], [-0.12, 4.62, 45.37], [-9.29, 3.72, 43.96], [-0.12, 4.7, 43.2], [-9.29, 5.7, 42.45], [-0.12, 4.78, 40.99], [-9.29, 5.77, 40.24], [-9.29, 3.75, 39.49], [-9.29, 5.78, 38.02], [-9.29, 3.77, 37.27], [-0.12, 4.75, 36.52], [-9.29, 3.78, 35.06], [-0.12, 4.77, 34.31], [-9.29, 5.75, 33.56], [-0.32, 4.7, 32.06], [-9.07, 5.88, 31.28], [-9.26, 3.94, 30.57], [-9.1, 0.05, 29.06], [-9.36, 3.93, 28.46], [-0.04, 4.91, 27.8], [-7.46, 2.61, 46.95], [-7.46, 0.69, 46.12], [-9.29, 1.62, 45.37], [-7.46, 0.72, 43.96], [-9.3, 1.7, 43.2], [-7.46, 2.7, 42.45], [-9.29, 1.79, 40.99], [-7.46, 2.77, 40.24], [-7.46, 0.75, 39.49], [-7.46, 2.79, 38.02], [-7.46, 0.77, 37.27], [-9.29, 1.75, 36.52], [-7.46, 0.79, 35.06], [-9.29, 1.77, 34.31], [-7.46, 2.75, 33.56], [-9.25, 1.89, 32.02], [-7.4, 2.82, 31.24], [-7.29, 0.78, 30.67], [-7.53, 2.89, 29.07], [-7.89, 0.97, 27.51], [-9.64, 2.08, 27.53], [-0.12, 2.61, 46.95], [-0.12, 0.69, 46.12], [-1.95, 1.62, 45.37], [-0.12, 0.72, 43.96], [-1.96, 1.7, 43.2], [-0.12, 2.7, 42.45], [-1.96, 1.79, 40.99], [-0.12, 2.77, 40.24], [-0.12, 0.75, 39.49], [-0.12, 2.79, 38.02], [-0.12, 0.77, 37.27], [-1.96, 1.75, 36.52], [-0.12, 0.79, 35.06], [-1.96, 1.77, 34.31], [-0.12, 2.75, 33.56], [-1.95, 1.85, 32.02], [-0.06, 2.8, 31.42], [-0.04, 0.69, 30.67], [-0.14, 2.89, 29.36], [-0.11, 0.84, 28.61], [-1.46, 1.92, 27.36]], "relaxed_positions_A": [[-4.89, 4.53, 6.81], [-3.82, 1.42, 7.09], [-2.9, 3.56, 7.1], [-10.96, 0.31, 7.47], [-1.16, 1.91, 7.89], [-1.7, 5.29, 8.15], [-2.78, 0.9, 8.85], [-5.54, 3.63, 8.96], [-4.55, 5.94, 9.28], [-3.4, 2.86, 9.4], [-2.07, 0.98, 10.78], [-0.96, 3.86, 11.07], [-5.52, 0.1, 11.27], [-2.75, 2.9, 11.35], [-3.88, 4.47, 12.04], [-4.38, 1.83, 12.22], [-5.5, 3.41, 12.9], [-2.75, 0.2, 13.04], [-1.79, 2.45, 13.2], [-0.67, 5.35, 13.46], [-4.84, 3.48, 14.85], [-3.71, 0.39, 15.11], [-2.75, 2.63, 15.26], [0.0, 5.42, 15.4], [-1.12, 1.0, 16.08], [-1.63, 4.36, 16.26], [-2.75, 5.94, 16.95], [-5.5, 2.73, 17.08], [-4.54, 4.97, 17.24], [-3.42, 1.88, 17.5], [-2.09, 0.01, 18.89], [-0.96, 2.91, 19.15], [-5.5, 5.16, 19.31], [-2.75, 1.95, 19.44], [-3.88, 3.52, 20.13], [-4.38, 0.89, 20.3], [-5.5, 2.46, 20.97], [-2.75, 5.25, 21.1], [-1.79, 1.5, 21.27], [-0.68, 4.41, 21.58], [-4.75, 2.55, 22.86], [-3.7, 5.49, 23.15], [-2.66, 1.69, 23.36], [-0.01, 4.47, 23.54], [-1.13, 0.07, 24.31], [-1.62, 3.42, 24.41], [-2.83, 4.98, 24.97], [-5.51, 1.81, 24.95], [-4.6, 3.99, 25.24], [-3.59, 0.89, 25.66], [-10.39, 4.53, 6.81], [-9.32, 1.42, 7.09], [-8.4, 3.56, 7.1], [-5.46, 0.31, 7.47], [-6.67, 1.91, 7.89], [-7.2, 5.29, 8.15], [-8.28, 0.9, 8.85], [-0.04, 3.63, 8.96], [-10.05, 5.94, 9.28], [-8.9, 2.86, 9.4], [-7.58, 0.98, 10.78], [-6.46, 3.86, 11.07], [-0.02, 0.1, 11.27], [-8.26, 2.9, 11.35], [-9.38, 4.47, 12.04], [-9.88, 1.83, 12.22], [-11.01, 3.41, 12.9], [-8.26, 0.2, 13.04], [-7.29, 2.45, 13.2], [-6.17, 5.35, 13.46], [-10.34, 3.48, 14.85], [-9.22, 0.39, 15.11], [-8.26, 2.63, 15.26], [-5.5, 5.42, 15.4], [-6.63, 1.0, 16.08], [-7.13, 4.36, 16.26], [-8.26, 5.94, 16.95], [-11.01, 2.73, 17.08], [-10.05, 4.97, 17.24], [-8.92, 1.88, 17.5], [-7.59, 0.01, 18.89], [-6.47, 2.91, 19.15], [-11.01, 5.16, 19.31], [-8.26, 1.95, 19.44], [-9.38, 3.52, 20.13], [-9.88, 0.89, 20.3], [-0.0, 2.47, 21.0], [-8.26, 5.24, 21.12], [-7.3, 1.5, 21.28], [-6.16, 4.41, 21.5], [-10.4, 2.5, 22.96], [-9.24, 5.44, 23.17], [-8.34, 1.64, 23.32], [-5.48, 4.47, 23.42], [-6.63, -0.0, 24.1], [-7.14, 3.36, 24.21], [-8.22, 4.9, 24.96], [-10.96, 1.89, 25.4], [-9.95, 3.94, 25.28], [-8.66, 0.79, 25.64], [-1.95, 5.6, 46.94], [-1.96, 3.67, 46.12], [-3.79, 4.6, 45.36], [-1.96, 3.7, 43.95], [-3.79, 4.69, 43.19], [-1.96, 5.68, 42.45], [-3.79, 4.77, 40.98], [-1.96, 5.75, 40.23], [-1.96, 3.73, 39.48], [-1.96, 5.77, 38.02], [-1.96, 3.75, 37.27], [-3.79, 4.73, 36.52], [-1.96, 3.77, 35.05], [-3.79, 4.75, 34.3], [-1.96, 5.73, 33.55], [-3.8, 4.8, 32.15], [-2.04, 5.79, 31.26], [-2.28, 3.83, 30.38], [-2.02, 0.09, 29.15], [-1.84, 3.73, 28.33], [-2.56, 4.95, 26.95], [-5.62, 5.6, 46.94], [-5.63, 3.67, 46.12], [-7.46, 4.6, 45.36], [-5.63, 3.7, 43.95], [-7.46, 4.69, 43.19], [-5.63, 5.68, 42.45], [-7.46, 4.77, 40.98], [-5.63, 5.75, 40.23], [-5.63, 3.73, 39.48], [-5.63, 5.77, 38.02], [-5.63, 3.75, 37.27], [-7.46, 4.73, 36.52], [-5.63, 3.77, 35.05], [-7.46, 4.75, 34.3], [-5.63, 5.73, 33.55], [-7.4, 4.75, 32.1], [-5.58, 5.83, 31.42], [-5.55, 3.88, 30.37], [-5.11, 5.6, 28.16], [-5.74, 3.7, 28.18], [-7.71, 4.78, 27.15], [-3.79, 2.6, 46.94], [-3.79, 0.68, 46.12], [-5.62, 1.6, 45.36], [-3.79, 0.7, 43.95], [-5.63, 1.69, 43.19], [-3.79, 2.68, 42.45], [-5.63, 1.77, 40.98], [-3.79, 2.75, 40.23], [-3.79, 0.74, 39.48], [-3.79, 2.77, 38.02], [-3.79, 0.75, 37.27], [-5.63, 1.73, 36.52], [-3.79, 0.77, 35.05], [-5.63, 1.75, 34.3], [-3.79, 2.73, 33.55], [-5.64, 1.94, 32.12], [-3.8, 2.77, 31.39], [-3.94, 0.84, 30.64], [-3.86, 2.77, 28.36], [-3.51, 0.78, 27.67], [-6.22, 2.0, 27.06], [-9.29, 5.6, 46.94], [-9.3, 3.67, 46.12], [-0.12, 4.6, 45.36], [-9.29, 3.7, 43.95], [-0.13, 4.69, 43.19], [-9.29, 5.68, 42.45], [-0.12, 4.77, 40.98], [-9.3, 5.75, 40.23], [-9.3, 3.73, 39.48], [-9.3, 5.77, 38.02], [-9.3, 3.75, 37.27], [-0.12, 4.73, 36.52], [-9.3, 3.77, 35.05], [-0.12, 4.75, 34.3], [-9.3, 5.73, 33.55], [-0.29, 4.7, 32.07], [-9.09, 5.87, 31.27], [-9.26, 3.93, 30.55], [-9.11, 0.05, 29.06], [-9.36, 3.93, 28.43], [-0.05, 4.9, 27.81], [-7.46, 2.6, 46.94], [-7.46, 0.68, 46.12], [-9.29, 1.6, 45.36], [-7.46, 0.7, 43.95], [-9.3, 1.69, 43.19], [-7.46, 2.68, 42.45], [-9.3, 1.77, 40.98], [-7.46, 2.75, 40.23], [-7.46, 0.74, 39.48], [-7.46, 2.77, 38.02], [-7.46, 0.75, 37.27], [-9.3, 1.73, 36.52], [-7.46, 0.77, 35.05], [-9.3, 1.75, 34.3], [-7.46, 2.73, 33.55], [-9.25, 1.89, 32.01], [-7.4, 2.81, 31.22], [-7.29, 0.76, 30.66], [-7.53, 2.86, 29.06], [-7.89, 0.97, 27.51], [-9.64, 2.08, 27.51], [-0.12, 2.6, 46.94], [-0.13, 0.68, 46.12], [-1.96, 1.6, 45.36], [-0.12, 0.7, 43.95], [-1.96, 1.69, 43.19], [-0.12, 2.68, 42.45], [-1.96, 1.77, 40.98], [-0.12, 2.75, 40.23], [-0.12, 0.74, 39.48], [-0.12, 2.77, 38.02], [-0.12, 0.75, 37.27], [-1.96, 1.73, 36.52], [-0.12, 0.77, 35.05], [-1.96, 1.75, 34.3], [-0.12, 2.73, 33.55], [-1.95, 1.85, 32.02], [-0.07, 2.8, 31.4], [-0.05, 0.68, 30.67], [-0.14, 2.88, 29.35], [-0.12, 0.83, 28.6], [-1.46, 1.92, 27.35]], "largest_force_eV_per_A": 0.072}, "notes_on_the_results": {"warnings": ["The joined cell has rearranged, moving an atom of O in ZrO₂ by 1.4 Å, and another search could end elsewhere."]}, "run_times": ["structure search with the learned potential PET-MAD and D3 (226 atoms): 881 s on 16 vCPUs (AMD EPYC).", "r²SCAN+rVV10 potentials and edges of a bulk crystal in our DFT code, 2 runs (3 to 10 atoms): 3 to 6 s each on 16 vCPUs (AMD EPYC).", "HSE06 band edges of a bulk crystal in our DFT code, 2 runs (3 to 10 atoms): 7 to 25 s each on 16 vCPUs (Intel Xeon).", "r²SCAN+rVV10 relaxation of a slab in our DFT code, 3 runs (100 to 226 atoms): 101 to 2,187 s each on 16 vCPUs (AMD EPYC, Intel Xeon).", "r²SCAN+rVV10 single point of a slab in our DFT code, 3 runs (100 to 226 atoms): 23 to 347 s each on 16 vCPUs (AMD EPYC, Intel Xeon)."]}